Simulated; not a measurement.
{"material": "Pn-3m SiC₂N₄(110) on P6₃/mmc TlInS₂(0001)", "family": "junctions of semiconductors and insulators", "design": {"substrate": "TlInS2", "film": "SiC2N4", "fit": 1}, "method": "One abrupt interface between two stoichiometric slabs in vacuum, at 0 K, with the film strained to the substrate. Indices are on the axes of each space group's standard setting. Each crystal was relaxed beforehand in r²SCAN+rVV10 in VASP. The learned potential PET-MAD ranked its faces and endings, and with D3 chose the arrangement, and but for magnetic metals and some other magnets set the film's thinning and inner displacements and each slab's far face, which DFT holds as they are. r²SCAN+rVV10 in our DFT code (PAW, 480 eV, dipole correction) relaxed up to 6 Å on each side of the interface, and the same atoms of each slab alone, for up to three pairs of endings. The values are those of the pair with the highest work of separation less the cost of its two cuts, which is the potential's less what the bare slabs gain in DFT. Band edges are those of the unstrained bulk crystals in HSE06, plus any spin–orbit shift from r²SCAN in VASP, lined up by the atoms' potentials in each slab's middle, and followed to the interface along any field there.", "check_against_measurements": {"summary": "The valence offsets were compared with published measurements on 103 pairs, whatever face was measured, and the conduction offsets on 40, many of them derived from measured gaps. They were 0.91 and 0.93 eV off (root mean square). Half of the valence offsets were within 0.38 eV, but 19 missed by over 1 eV, and the worst by 3.9 eV. Sorted afterwards, those with a face that is said to be made neutral by a partly filled plane, or with a warning of a field, did no better than predicting no change, and those with a gap of over 6 eV were about 1.2 eV off. The work and the dipole are unchecked. About a fifth of the library was added after this comparison: most of its magnets, ordered alloys and semimetals, every crystal of over 24 atoms, and those with Pr, Nd or a noble gas.", "properties": {"valence offset": {"bar": "missed, with a mean error in a change of 0.92 eV, against a bar of 0.35 and 1.76 for predicting no change", "least_change_taken_as_resolved": "0.95 eV"}, "conduction offset": {"bar": "missed, with a mean error in a change of 0.70 eV, against a bar of 0.35 and 1.42 for predicting no change", "least_change_taken_as_resolved": "0.95 eV"}}}, "warnings": ["Spin–orbit coupling may close or invert TlInS₂'s gap, which these edges don't allow for, so they may be out by a few tenths of an eV.", "Nothing tests how far the two crystals would react in time, or whether this interface could be grown. Other faces, endings or oxygen contents can give very different values."], "caution": "Some of these results are doubtful; see the notes after them.", "substrate": {"formula": "TlInS2", "space_group": "P6_3/mmc", "lattice_lengths_A": [3.842, 3.842, 14.867], "face": "(0001)", "cells_in_the_ending": 2, "outer_planes_before_relaxing": "Tl, S₂ at 2.3 Å", "on_the_relaxed_bare_face": "each element's outermost atom lies at a depth of 0.0 Å for Tl, 1.9 Å for S and 3.4 Å for In", "hse06_gap_eV": 0.78, "r2scan_rvv10_gap_without_spin_orbit_coupling_eV": 0.55, "spin_orbit_coupling_included": true, "bare_ionisation_energy_eV": 4.3, "bare_electron_affinity_eV": 3.52}, "film": {"formula": "SiC2N4", "space_group": "Pn-3m", "lattice_lengths_A": [6.639, 6.639, 6.639], "face": "(110)", "cells_in_the_ending": 1, "outer_planes_before_relaxing": "N, C at 1.0 Å, N at 2.0 Å (the cut goes through a plane of N₂, and leaves it partly filled, with N)", "on_the_relaxed_bare_face": "each element's outermost atom lies at a depth of 0.0 Å for N, 0.2 Å for C and 0.9 Å for Si", "note": "The lattice lengths are the unstrained crystal's, and the bare levels the strained film's.", "hse06_gap_eV": 5.56, "r2scan_rvv10_gap_without_spin_orbit_coupling_eV": 4.79, "spin_orbit_coupling_included": false, "bare_ionisation_energy_eV": 7.84, "bare_electron_affinity_eV": 2.27}, "fit": "2 cells of SiC₂N₄(110) on 10 of TlInS₂(0001), with [001] along [01-10], in 127.8 Å² and 232 atoms; the film is strained by +2.3% and +0.2% in the plane and −1.6% along its normal", "values": {"valence_offset_eV": -2.16, "conduction_offset_eV": 2.62, "work_of_separation_J_per_m2": 0.19, "shortest_distance_across_A": 2.41, "interface_dipole_eV": 1.37, "alignment": "straddling (type I), with the lower conduction edge in TlInS₂ and the higher valence edge in TlInS₂"}, "standard_errors": {"valence_offset_eV": 0.07, "conduction_offset_eV": 0.07, "interface_dipole_eV": 0.07}, "definitions": {"valence_offset_eV": "The film's valence edge less the substrate's.", "conduction_offset_eV": "The film's conduction edge less the substrate's.", "work_of_separation_J_per_m2": "The energy to part the interface into two relaxed slabs, with the film still strained.", "shortest_distance_across_A": "The shortest distance between an atom of the substrate and one of the film.", "interface_dipole_eV": "How far joining raises the film's levels against the substrate's, from where a common vacuum level puts them.", "standard_errors": "Rough allowances for tied endings, a field in a slab, charge in r²SCAN's bands or a semimetal's gap on the k-mesh. They aren't statistical, and leave out the method's own error."}, "search": ["the learned potential PET-MAD, with D3's dispersion, relaxed 32 placings, and has a work of separation of 0.14 J/m² for this one", "TlInS₂(0001) is made neutral by a partly filled outer plane, and ends, before relaxing and in 2 cells of its face, in Tl, S₂ at 2.3 Å", "SiC₂N₄ ends, before relaxing and in one cell of its face, in N, C at 1.0 Å, N at 2.0 Å (the cut goes through a plane of N₂, and leaves it partly filled, with N)"], "other_endings": [], "bonding": "shortest distance across 2.41 Å (N–Tl, the film's atom first); contacts within 1.17 times their covalent radii and 0.7 Å of both atoms' shortest: N–Tl 0.8 per nm² at 2.41 Å, Si–Tl 1.6 per nm² at 2.60–2.66 Å", "structure": {"cell_A": [[-5.763, -3.327, 0.0], [9.605, -16.637, 0.0], [0.0, 0.0, 53.76]], "symbols": "Tl S S In In S S Tl Tl S S In In S S Tl Tl S S In In S S Tl Tl S S In In S S Tl Tl S S In In S S Tl Tl S S In In S S Tl Tl S S In In S S Tl Tl S S In In S S Tl Tl S S In In S S Tl Tl S S In In S S Tl Tl S S In In S S Tl Tl S S In In S S Tl Tl S S In In S S Tl Tl S S In In S S Tl Tl S S In In S S Tl N C N Si Si C C N N N N N N C C N N Si Si C C N N N N N N C C N N Si Si C C N N N N N N C C N N Si Si C C N N N N N C N N C N Si Si C C N N N N N N C C N N Si Si C C N N N N N N C C N N Si Si C C N N N N N N C C N N Si Si C C N N N N N C N", "substrate_atoms": 120, "positions_from_the_learned_potential_A": [[3.87, -15.51, 6.61], [3.83, -11.1, 8.58], [1.94, -14.41, 8.54], [7.67, -13.32, 10.0], [3.86, -13.3, 10.0], [5.78, -12.19, 11.45], [3.82, -15.54, 11.44], [3.84, -11.09, 13.72], [1.92, -14.42, 13.72], [5.76, -12.2, 15.99], [3.84, -15.53, 15.99], [7.68, -13.31, 17.44], [3.84, -13.31, 17.44], [3.84, -11.09, 18.88], [1.92, -14.42, 18.88], [5.76, -12.2, 21.15], [3.84, -15.53, 21.15], [3.82, -11.07, 23.27], [1.94, -14.42, 23.32], [7.61, -13.3, 24.86], [3.89, -13.3, 24.73], [5.69, -12.21, 26.2], [3.83, -15.56, 26.21], [2.92, -13.84, 28.42], [1.95, -12.18, 6.61], [1.91, -7.77, 8.58], [0.01, -11.08, 8.54], [5.74, -9.99, 10.0], [1.94, -9.97, 10.0], [3.86, -8.86, 11.45], [1.9, -12.21, 11.44], [1.92, -7.76, 13.72], [0.0, -11.09, 13.72], [3.84, -8.87, 15.99], [1.92, -12.2, 15.99], [5.76, -9.98, 17.44], [1.92, -9.98, 17.44], [1.92, -7.76, 18.88], [0.0, -11.09, 18.88], [3.84, -8.87, 21.15], [1.92, -12.2, 21.15], [1.89, -7.74, 23.33], [-0.02, -11.11, 23.27], [5.74, -10.04, 24.79], [1.92, -9.98, 24.73], [3.86, -8.89, 26.17], [1.88, -12.17, 26.11], [-0.02, -11.26, 28.12], [0.03, -8.85, 6.61], [-0.02, -4.44, 8.58], [-1.91, -7.75, 8.54], [3.82, -6.66, 10.0], [0.02, -6.64, 10.0], [1.94, -5.53, 11.45], [-0.02, -8.88, 11.44], [0.0, -4.44, 13.72], [-1.92, -7.76, 13.72], [1.92, -5.55, 15.99], [0.0, -8.87, 15.99], [-1.92, -9.98, 17.44], [0.0, -6.65, 17.44], [0.0, -4.44, 18.88], [-1.92, -7.76, 18.88], [1.92, -5.55, 21.15], [0.0, -8.87, 21.15], [-0.04, -4.36, 23.48], [-1.88, -7.73, 23.36], [3.85, -6.67, 24.8], [0.02, -6.61, 24.9], [1.99, -5.55, 26.23], [0.05, -8.94, 26.2], [-1.86, -7.76, 28.32], [-1.89, -5.52, 6.61], [7.67, -17.75, 8.58], [-3.83, -4.43, 8.54], [1.9, -3.34, 10.0], [-1.9, -3.32, 10.0], [0.02, -2.21, 11.45], [-1.94, -5.56, 11.44], [-1.92, -1.11, 13.72], [-3.84, -4.44, 13.72], [0.0, -2.22, 15.99], [-1.92, -5.55, 15.99], [-3.84, -6.65, 17.44], [-1.92, -3.33, 17.44], [-1.92, -1.11, 18.88], [-3.84, -4.44, 18.88], [0.0, -2.22, 21.15], [-1.92, -5.55, 21.15], [-1.91, -1.15, 23.4], [-3.9, -4.49, 23.35], [-3.76, -6.7, 24.88], [-2.06, -3.38, 24.84], [0.03, -2.12, 26.26], [-1.92, -5.56, 26.31], [-4.9, -4.55, 28.45], [5.8, -18.83, 6.61], [5.75, -14.42, 8.58], [3.86, -17.73, 8.54], [9.59, -16.65, 10.0], [5.78, -16.62, 10.0], [7.7, -15.52, 11.45], [5.74, -18.87, 11.44], [5.76, -14.42, 13.72], [3.84, -17.75, 13.72], [7.68, -15.53, 15.99], [5.76, -18.86, 15.99], [0.0, 0.0, 17.44], [5.76, -16.64, 17.44], [5.76, -14.42, 18.88], [3.84, -17.75, 18.88], [7.68, -15.53, 21.15], [5.76, -18.86, 21.15], [5.78, -14.46, 23.31], [3.85, -17.7, 23.35], [3.82, -19.87, 24.79], [5.78, -16.66, 24.85], [7.67, -15.52, 26.23], [-3.86, -2.25, 26.28], [3.58, -17.65, 28.29], [-0.38, -0.75, 47.15], [-1.07, -0.75, 46.19], [7.76, -17.32, 45.18], [7.04, -17.81, 43.84], [-2.34, -6.59, 43.16], [4.36, -16.82, 43.55], [-2.26, -4.04, 43.74], [3.26, -16.32, 43.25], [5.35, -17.41, 43.77], [-1.86, -5.22, 43.89], [-2.59, -2.91, 43.64], [-3.78, -6.61, 42.35], [7.61, -17.18, 42.37], [1.58, -4.23, 41.66], [8.58, -17.05, 41.67], [1.15, -5.09, 40.97], [-0.09, -0.33, 40.94], [0.25, -5.63, 39.66], [-4.92, -3.07, 39.65], [-2.34, -4.35, 39.66], [4.86, -16.83, 39.66], [-3.36, -3.72, 39.67], [-1.31, -4.98, 39.66], [4.96, -18.03, 39.68], [4.79, -15.63, 39.64], [-0.04, -0.28, 38.32], [1.16, -5.07, 38.35], [-0.65, -0.61, 37.34], [1.73, -4.78, 37.33], [-1.25, -0.94, 36.35], [2.32, -4.48, 36.32], [-2.15, -1.47, 35.04], [-2.52, -7.23, 35.03], [4.87, -16.83, 35.04], [-2.34, -4.36, 35.04], [3.84, -16.2, 35.05], [5.89, -17.46, 35.04], [-2.24, -5.56, 35.06], [-2.42, -3.15, 35.02], [2.45, -4.34, 33.61], [-1.35, -1.05, 33.59], [1.55, -4.9, 33.05], [-0.83, -0.61, 32.61], [0.62, -5.44, 32.49], [9.27, -16.77, 31.59], [-0.01, -6.22, 31.15], [-4.58, -3.64, 30.88], [-2.65, -5.5, 31.45], [5.48, -17.67, 31.0], [-3.67, -4.86, 31.63], [-1.71, -6.22, 31.33], [-3.75, -2.18, 30.82], [5.11, -16.55, 31.19], [0.44, -5.67, 29.64], [0.87, -4.53, 29.36], [1.75, -16.18, 29.23], [4.43, -9.06, 47.15], [3.74, -9.06, 46.19], [2.96, -9.0, 45.18], [2.24, -9.49, 43.84], [2.46, -14.91, 43.16], [-0.44, -8.5, 43.55], [2.55, -12.36, 43.74], [-1.54, -8.0, 43.25], [0.55, -9.09, 43.77], [2.94, -13.54, 43.89], [2.22, -11.23, 43.64], [1.02, -14.93, 42.35], [2.8, -8.86, 42.37], [6.38, -12.55, 41.66], [3.78, -8.73, 41.67], [5.96, -13.41, 40.97], [4.72, -8.64, 40.94], [5.05, -13.95, 39.66], [-0.12, -11.39, 39.65], [2.47, -12.67, 39.66], [0.06, -8.51, 39.66], [1.44, -12.04, 39.67], [3.49, -13.3, 39.66], [0.16, -9.72, 39.68], [-0.01, -7.31, 39.64], [4.76, -8.59, 38.32], [5.96, -13.39, 38.35], [4.16, -8.93, 37.34], [6.54, -13.1, 37.33], [3.56, -9.25, 36.35], [7.12, -12.8, 36.32], [2.65, -9.79, 35.04], [2.29, -15.55, 35.03], [0.07, -8.51, 35.04], [2.46, -12.67, 35.04], [-0.96, -7.88, 35.05], [1.09, -9.14, 35.04], [2.56, -13.88, 35.06], [2.39, -11.47, 35.02], [7.22, -12.55, 33.59], [3.51, -9.37, 33.6], [6.71, -13.53, 33.09], [4.3, -8.75, 32.98], [6.22, -14.52, 32.57], [-0.7, -11.38, 32.29], [5.17, -14.86, 31.29], [0.85, -11.49, 31.72], [2.66, -13.58, 31.75], [0.96, -8.96, 31.24], [1.65, -12.88, 31.84], [3.57, -14.34, 31.72], [1.54, -10.07, 31.25], [0.47, -7.89, 31.21], [5.48, -14.1, 29.82], [6.53, -13.45, 29.53], [1.39, -3.48, 29.08]], "relaxed_positions_A": [[3.87, -15.51, 6.61], [3.83, -11.1, 8.58], [1.94, -14.41, 8.54], [7.67, -13.32, 10.0], [3.86, -13.3, 10.0], [5.78, -12.19, 11.45], [3.82, -15.54, 11.44], [3.84, -11.09, 13.72], [1.92, -14.42, 13.72], [5.76, -12.2, 15.99], [3.84, -15.53, 15.99], [7.68, -13.31, 17.44], [3.84, -13.31, 17.44], [3.84, -11.09, 18.88], [1.92, -14.42, 18.88], [5.76, -12.2, 21.15], [3.84, -15.53, 21.15], [3.76, -11.09, 23.4], [1.92, -14.44, 23.42], [7.63, -13.36, 24.9], [3.92, -13.38, 24.72], [5.67, -12.29, 26.24], [3.84, -15.61, 26.23], [3.44, -13.66, 28.34], [1.95, -12.18, 6.61], [1.91, -7.77, 8.58], [0.01, -11.08, 8.54], [5.74, -9.99, 10.0], [1.94, -9.97, 10.0], [3.86, -8.86, 11.45], [1.9, -12.21, 11.44], [1.92, -7.76, 13.72], [0.0, -11.09, 13.72], [3.84, -8.87, 15.99], [1.92, -12.2, 15.99], [5.76, -9.98, 17.44], [1.92, -9.98, 17.44], [1.92, -7.76, 18.88], [0.0, -11.09, 18.88], [3.84, -8.87, 21.15], [1.92, -12.2, 21.15], [1.87, -7.81, 23.55], [-0.1, -11.15, 23.39], [5.7, -10.08, 24.86], [1.79, -10.07, 24.79], [3.9, -8.93, 26.41], [1.83, -12.23, 26.24], [0.02, -11.4, 28.01], [0.03, -8.85, 6.61], [-0.02, -4.44, 8.58], [-1.91, -7.75, 8.54], [3.82, -6.66, 10.0], [0.02, -6.64, 10.0], [1.94, -5.53, 11.45], [-0.02, -8.88, 11.44], [0.0, -4.44, 13.72], [-1.92, -7.76, 13.72], [1.92, -5.55, 15.99], [0.0, -8.87, 15.99], [-1.92, -9.98, 17.44], [0.0, -6.65, 17.44], [0.0, -4.44, 18.88], [-1.92, -7.76, 18.88], [1.92, -5.55, 21.15], [0.0, -8.87, 21.15], [-0.02, -4.42, 23.54], [-1.84, -7.8, 23.54], [3.81, -6.71, 24.98], [0.01, -6.6, 24.99], [1.95, -5.59, 26.39], [0.05, -9.12, 26.48], [-1.81, -7.67, 28.48], [-1.89, -5.52, 6.61], [7.67, -17.75, 8.58], [-3.83, -4.43, 8.54], [1.9, -3.34, 10.0], [-1.9, -3.32, 10.0], [0.02, -2.21, 11.45], [-1.94, -5.56, 11.44], [-1.92, -1.11, 13.72], [-3.84, -4.44, 13.72], [0.0, -2.22, 15.99], [-1.92, -5.55, 15.99], [-3.84, -6.65, 17.44], [-1.92, -3.33, 17.44], [-1.92, -1.11, 18.88], [-3.84, -4.44, 18.88], [0.0, -2.22, 21.15], [-1.92, -5.55, 21.15], [-1.92, -1.19, 23.44], [-3.86, -4.54, 23.4], [-3.78, -6.74, 24.97], [-2.04, -3.42, 24.84], [0.03, -2.18, 26.32], [-1.96, -5.56, 26.43], [-4.63, -4.47, 28.28], [5.8, -18.83, 6.61], [5.75, -14.42, 8.58], [3.86, -17.73, 8.54], [9.59, -16.65, 10.0], [5.78, -16.62, 10.0], [7.7, -15.52, 11.45], [5.74, -18.87, 11.44], [5.76, -14.42, 13.72], [3.84, -17.75, 13.72], [7.68, -15.53, 15.99], [5.76, -18.86, 15.99], [0.0, 0.0, 17.44], [5.76, -16.64, 17.44], [5.76, -14.42, 18.88], [3.84, -17.75, 18.88], [7.68, -15.53, 21.15], [5.76, -18.86, 21.15], [5.79, -14.49, 23.33], [3.85, -17.76, 23.38], [3.82, -19.95, 24.83], [5.78, -16.7, 24.87], [7.68, -15.58, 26.27], [-3.83, -2.32, 26.31], [3.58, -17.63, 28.35], [-0.26, -0.42, 46.95], [-0.95, -0.42, 45.99], [7.88, -16.99, 44.98], [7.16, -17.49, 43.64], [-2.22, -6.26, 42.95], [4.48, -16.49, 43.34], [-2.14, -3.71, 43.54], [3.38, -16.0, 43.05], [5.47, -17.08, 43.56], [-1.74, -4.89, 43.69], [-2.47, -2.59, 43.44], [-3.66, -6.28, 42.15], [7.73, -16.85, 42.17], [1.7, -3.9, 41.45], [8.7, -16.72, 41.47], [1.27, -4.77, 40.77], [0.03, 0.0, 40.74], [0.37, -5.31, 39.45], [-4.8, -2.75, 39.45], [-2.22, -4.02, 39.46], [4.98, -16.51, 39.46], [-3.24, -3.39, 39.47], [-1.19, -4.66, 39.45], [5.08, -17.71, 39.48], [4.91, -15.3, 39.44], [0.08, 0.05, 38.12], [1.28, -4.74, 38.15], [-0.53, -0.28, 37.14], [1.85, -4.45, 37.13], [-1.13, -0.61, 36.15], [2.44, -4.16, 36.12], [-2.03, -1.15, 34.83], [-2.4, -6.91, 34.83], [4.99, -16.5, 34.84], [-2.22, -4.03, 34.84], [3.96, -15.87, 34.85], [6.01, -17.14, 34.83], [-2.12, -5.23, 34.86], [-2.3, -2.83, 34.82], [2.52, -4.01, 33.45], [-1.24, -0.69, 33.43], [1.66, -4.71, 32.98], [-0.71, -0.48, 32.37], [0.78, -5.38, 32.51], [9.39, -16.87, 31.29], [0.12, -6.17, 31.15], [-4.39, -3.49, 30.67], [-2.46, -5.32, 31.39], [5.42, -17.45, 31.08], [-3.39, -4.55, 31.52], [-1.58, -6.14, 31.32], [-3.77, -1.93, 30.81], [5.01, -16.36, 31.37], [0.55, -5.49, 29.69], [1.03, -4.36, 29.45], [1.85, -15.99, 29.32], [4.54, -8.74, 46.95], [3.86, -8.74, 45.99], [3.08, -8.67, 44.98], [2.36, -9.17, 43.64], [2.58, -14.58, 42.95], [-0.32, -8.18, 43.34], [2.67, -12.03, 43.54], [-1.42, -7.68, 43.05], [0.67, -8.76, 43.56], [3.06, -13.21, 43.69], [2.34, -10.91, 43.44], [1.14, -14.6, 42.15], [2.92, -8.53, 42.17], [6.5, -12.22, 41.45], [3.9, -8.4, 41.47], [6.08, -13.09, 40.77], [4.84, -8.32, 40.74], [5.17, -13.63, 39.45], [0.0, -11.07, 39.45], [2.59, -12.34, 39.46], [0.18, -8.19, 39.46], [1.56, -11.71, 39.47], [3.61, -12.98, 39.45], [0.28, -9.39, 39.48], [0.11, -6.99, 39.44], [4.88, -8.27, 38.12], [6.08, -13.06, 38.15], [4.28, -8.6, 37.14], [6.66, -12.77, 37.13], [3.68, -8.93, 36.15], [7.24, -12.48, 36.12], [2.77, -9.47, 34.83], [2.41, -15.22, 34.83], [0.19, -8.18, 34.84], [2.58, -12.35, 34.84], [-0.84, -7.55, 34.85], [1.21, -8.82, 34.83], [2.68, -13.55, 34.86], [2.51, -11.15, 34.82], [7.34, -12.32, 33.43], [3.57, -9.01, 33.43], [6.67, -13.25, 33.05], [4.17, -8.75, 32.42], [6.0, -14.18, 32.67], [-1.05, -11.78, 31.37], [5.08, -14.66, 31.32], [0.46, -11.6, 30.62], [2.5, -13.46, 31.3], [0.84, -8.95, 31.11], [1.46, -12.86, 31.09], [3.49, -14.09, 31.55], [1.18, -10.12, 31.03], [0.56, -7.79, 31.24], [5.71, -14.11, 29.88], [6.69, -13.35, 29.62], [1.57, -3.33, 29.2]], "largest_force_eV_per_A": 0.032}, "notes_on_the_results": {"warnings": ["TlInS₂'s bare levels, and so the dipole, are those of its partly filled plane, and may be far from a real surface's. So may the line-up, where the crystals hardly bond.", "The slab of SiC₂N₄ carries a field, by which its levels are put 0.45 eV higher at the interface than in its middle. The values are less sure for that.", "Alone, the slab of SiC₂N₄ has states deep in its gap, as a face that isn't fully reconstructed does. Its bare levels, the dipole and the work may therefore be far from a real surface's, and so may the line-up where the crystals hardly bond.", "The joined cell has rearranged, moving an atom of Tl in TlInS₂ by 1.7 Å and an atom of N in SiC₂N₄ by 2.6 Å, and another search could end elsewhere.", "Alone, the slab of TlInS₂ has rearranged, moving an atom of Tl by 2.3 Å. Its bare levels are that slab's, and the work is measured against it.", "Alone, the slab of SiC₂N₄ has rearranged, moving an atom of N by 4.1 Å. Its bare levels are that slab's, and the work is measured against it.", "In the joined cell, through much of the slab of SiC₂N₄, some distances between neighbours have changed by about 1.0 Å beyond any strain, so it may no longer have the structure that is named."]}, "run_times": ["structure search with the learned potential PET-MAD and D3 (232 atoms): 1,073 s on 16 vCPUs (AMD EPYC).", "r²SCAN+rVV10 potentials and edges of a bulk crystal in our DFT code, 2 runs (8 to 14 atoms): 5 s each on 16 vCPUs (AMD EPYC).", "HSE06 band edges of a bulk crystal in our DFT code, 2 runs (8 to 14 atoms): 7 to 12 s each on 16 vCPUs (AMD EPYC).", "r²SCAN+rVV10 relaxation of a slab in our DFT code (232 atoms): 1,341 s on 60 vCPUs (Intel Xeon).", "r²SCAN+rVV10 single point of a slab in our DFT code (232 atoms): 374 s on 60 vCPUs (Intel Xeon).", "r²SCAN+rVV10 relaxation of a slab in our DFT code, 2 runs (112 to 120 atoms): 345 to 609 s each on 16 vCPUs (Intel Xeon).", "r²SCAN+rVV10 single point of a slab in our DFT code, 2 runs (112 to 120 atoms): 84 to 164 s each on 16 vCPUs (AMD EPYC, Intel Xeon)."]}